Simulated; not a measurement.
{"formula": "La2CS", "space_group": "R-3m", "property": "band gap", "method": {"name": "HSE06, without phonons or spin–orbit coupling, but for the values that name the coupling", "program": "dft", "known_error": "In our tests on 27 semiconductors to which it gave under 1 eV, HSE06 missed the measured gap by 0.2 eV on average."}, "notes": ["The change that spin–orbit coupling makes to the gap is from HSE06 made self-consistent with it.", "In our tests on 16 gaps under 4 eV, HSE06 with the coupling was 0.2 eV narrower than measured on average, and it can be 1 eV narrower in an ionic crystal.", "Coordinates of k are in the reciprocal axes of the conventional cell."], "caution": "Some of these results are doubtful; see the notes after them.", "structure": {"cell": {"a": 4, "c": 20.478}, "sites": [["La", "6c", 0, 0, 0.2615], ["C", "3a", 0, 0, 0], ["S", "3b", 0, 0, 0.5]], "relaxed_in": "r²SCAN", "starting_structure": "a guess, made by putting other elements into a known structure and scaling its cell"}, "values": {"band_gap_eV": 0.27, "gap_type": "direct", "valence_top_at": "zone-boundary point k = (0, 0.5, 1)", "conduction_bottom_at": "zone-boundary point k = (0, 0.5, 1)", "least_direct_gap_eV": 0.27, "band_gap_with_spin_orbit_eV": 0.19, "least_direct_gap_with_spin_orbit_eV": 0.19}, "ground_state": {"method": "r²SCAN", "program": "dft", "energy_above_hull_meV_per_atom": 70, "band_gap_eV": 0.0, "magnetic_order": "none"}, "notes_on_the_results": {"notes": ["In so narrow a gap the coupling may have inverted the bands, which this calculation doesn't check.", "The remaining notes are on the crystal's structure and ground state.", "The ground state's bands, in r²SCAN, touch or overlap only slightly, and that functional can close a real gap."]}, "run_times": {"this_property": ["HSE06 single point with band energies, 2 runs (4 atoms, 196 k-points, bands at 5 k-points): 14 to 16 s each on 16 vCPUs (AMD EPYC).", "r²SCAN+SOC single point with band energies (4 atoms, 256 k-points, with a search for the band edges over many further k-points): 7 s on 16 vCPUs (AMD EPYC).", "HSE06+SOC single point with band energies, 2 runs (4 atoms, 196 k-points): 71 s (bands at 3 k-points) and 80 s (bands at 5 k-points) on 16 vCPUs (AMD EPYC).", "Together these used 50 vCPU-minutes."]}}